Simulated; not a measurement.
{"formula": "KGdAuSe3", "space_group": "Cmcm", "property": "plasma frequency and Fermi velocity", "method": {"name": "r²SCAN+rVV10", "program": "The DFT code and BoltzTraP2 26.3.1", "known_error": "In our tests on 28 metals, its plasma frequencies missed the measured ones by 13% in the median and were mostly too high, most of all in the magnets Fe and FeSn, at 1.7 and 2.6 times the measured."}, "notes": ["BoltzTraP2 interpolated the bands from 810 irreducible k-points. The sums over the Fermi surface are at 300 K, without spin–orbit coupling. The plasma frequency is Drude's, unscreened. All electrons are taken to have one mean free path λ, which isn't calculated. Correlations that make electrons heavier are left out.", "These are the figures of the magnetic order that is given, and can change much with that order."], "caution": "The crystal's structure or ground state is in some doubt; see the notes after the results.", "structure": {"cell": {"a": 4.094, "b": 14.841, "c": 10.622}, "sites": [["K", "4c", 0, 0.2454, 0.25], ["Gd", "4a", 0, 0, 0], ["Au", "4c", 0, 0.5304, 0.25], ["Se", "4c", 0, 0.9199, 0.25], ["Se", "8f", 0, 0.3673, 0.5557]], "relaxed_in": "r²SCAN+rVV10", "starting_structure": "a guess, made by putting other elements into a structure that a learned potential had relaxed, and scaling its cell"}, "values": {"plasma_frequency_eV": 1.83, "rms_fermi_velocity_1e5_m_per_s": 2.38, "resistivity_times_mean_free_path_1e-16_ohm_m2": 37.8, "lowest_plasma_frequency_eV": 0.84, "highest_plasma_frequency_eV": 2.29, "resistivity_times_mean_free_path_along_best_axis_1e-16_ohm_m2": 25.8, "resistivity_times_mean_free_path_along_worst_axis_1e-16_ohm_m2": 172, "spin_polarisation_of_current_percent": 28}, "ground_state": {"method": "r²SCAN+rVV10", "program": "dft", "energy_above_hull_meV_per_atom": 124, "magnetic_order": "ferromagnetic", "kind_of_order_is_decided_in_this_method": false}, "notes_on_the_results": {"notes": ["The plasma frequency is 2.29 eV along c, 2.04 along a and 0.84 along b, with a root mean square of 1.83.", "The resistivity times λ is 25.8 × 10⁻¹⁶ Ω m² along c, 28.8 along a and 172 along b, with a harmonic mean of 37.8.", "The mean plasma frequency is 1.47 eV for the majority spin and 1.10 eV for the minority spin, which add in squares. In these sums the two spins have 0.43 and 0.18 states per eV and atom, with root-mean-square velocities of 2.27 and 2.60 × 10⁵ m/s. With one relaxation time, the current's spin polarisation is 28%, in favour of the majority spin.", "The remaining notes are on the crystal's structure and ground state.", "The magnetic order is undecided, since the lowest states are too close to rank with confidence.", "r²SCAN+rVV10 can choose the wrong magnetic order in a metal."]}, "run_times": {"this_property": ["r²SCAN+rVV10 single point with band energies, 8 runs (12 atoms, 320 k-points, spin-polarised): from 47 s (bands at 405 k-points) to 2.1 min (bands at 320 k-points) on 16 vCPUs (Intel Xeon), summing to 11 min.", "BoltzTraP2, band interpolation and Boltzmann transport, 4 runs (12 atoms, 11 bands): from 3 s (66 irreducible k-points) to 5 s (810 irreducible k-points) on 4 vCPUs (AMD EPYC), summing to 15 s.", "Together these used 3.0 vCPU-hours."]}}